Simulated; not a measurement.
{"series": "Thermal ALD from TiBr4 and Si2Cl6 and then H2", "what_changes": "the film or its face", "about": "These values are gathered from the members' own records, and the series may have further members that aren't given here. A pair of members is compared in the methods that have both. The methods disagree on it if two put it in opposite orders, each by more than any stated margin, and it's otherwise too close to tell if one is within that margin. Signs are counted likewise. A percentage is null where the mean size is within the margin. Agreement between methods doesn't show that they're right.", "quantities": [{"quantity": "the width of the film's window of self-limited growth up to 400 °C, in K (25 for each temperature in it)", "methods_and_checks": ["Our own mean-field simulations of thermal ALD on one face of the film, every 25 °C from 50 to 650 °C, with rate constants from plane-wave DFT: rev-vdW-DF2's structures and vibrations, and each functional's single points. Doses are 10 Pa of the precursor for 2 s and 100 Pa of each co-reactant for 10 s. optB88-vdW is close kin to rev-vdW-DF2, and RPBE has no dispersion, which can give a molecule a false barrier to landing. The model has only the film's own surface and buries free carbon only where a quantity says so, so it can miss the decomposition that ends a real window. It assumes that by-products never return, so that an uphill cycle can run, that a dose of Si or B limits itself, and that just one layer of a compound film can react in a cycle, and mixes freely. It also assumes that H and a co-reactant's own species don't crowd the precursor's, though in DFT's layers they do. Many windows rest on that, so a note gives rev-vdW-DF2's value with shared crowding where it differs. Each cycle has its own list of steps, whose choice can change a carbon-bearing precursor's growth hundreds of times, and decide whether there is any. A full layer can jam, since a step's products need their whole size in it, which can give a false lack of growth. Growth can be very sensitive to those sizes: making one residue 7% smaller cut one cycle's a hundredfold, and giving fragments that differ only in H their own sizes, in place of one, moved some onsets by over 200 K, in several functionals alike. Growth counts as the film's where it's near its composition, the precursor doesn't go on depositing with its residues, and no one foreign solid stays favoured, with over one atom a nm² of its foreign elements on the face, through all the doses (in unlimited growth, the precursor's) of the last cycle, or of most of the last ones where they swing. One usually is after some dose, so a real film may be impure. Growth doesn't count as self-limited where a longer dose of the precursor, or of a co-reactant with Al or Zn, was found to raise the deposit steeply, to several layers. All four functionals put every checked deposition from a halide, a carbonyl or RuO4 too far uphill, by about half of its enthalpy's mean size, so a lack of growth, or etching, may be false even where they agree. This model missed our pass mark against published processes (70% of each outcome right, and temperatures within 50 K, better than guessing their median and 75% in order). So did an earlier version, whose cases guided its changes. It ran at its own doses, on flat faces, and is fitted to no case, but wasn't built blind to any. Growth counted, self-limited or not, at any temperature that the paper tried, unless one foreign solid stayed favoured. The figures are rev-vdW-DF2's. Its new cases are too few for a pass. Of 6 processes that grew the metal, it grew it in 3, but all of those are just old cases with one more dose. In 6 that grew an oxide or a nitride, it grew no metal, but nothing else either. For 7 precursors, its temperatures of decomposition were a mean 219 K from the published ones (42% of the absolute temperature; +162 K with its sign), or 120 K (23%; +40 K) if their carbon can become graphite, against 85 K for guessing their median. Many of the published ones are only upper bounds, and one is disputed. On the old cases, which are no test of the changes, it grew the metal in 19 of the 24 that did (RPBE in 4, and rev-vdW-DF2 in 2 if every adsorbate crowds every other), and wrongly in 3 of the 11 that didn't. It was off by 78 K (16%; +58 K) in 18 lowest reported temperatures of growth, against 47 K for guessing, and by 267 K (50%; +255 K) in 8 of decomposition, or 126 K (24%; +37 K) with graphite, against 86 K. Temperatures outside 50 to 650 °C count as those ends, and without graphite 9 of the 15 precursors didn't decompose below 650 °C. Most of the processes that grew the metal burn the ligands of Ru, Rh or Ir, and none confirms the model's growth from a chloride, or of a silicide or an aluminide. The model also missed our pass mark on published processes for Co, Cu, Ni, Pt, W and four nitrides, with no silicide or aluminide among them. They were listed beforehand, but the model was then changed after runs on closely related cycles, and a few weren't calculated. In rev-vdW-DF2 it grew the metal in 13 of 15 that did (7 if every adsorbate crowds every other, and 4 in RPBE), though two of those were only a Cu precursor's own decomposition. The count stayed at 13 until more of nitrogen's steps were added, which made it 14, but that came after these results had been seen, so the gain is no test. It grew the metal in just 2 of 12 more that had been set aside as poorer tests. It grew a conducting nitride in 2 of 10 that did, and only from 450 °C. Of 28 that gave an oxide, another nitride or nothing, it wrongly grew the conductor in 11 (4 with that crowding), and nothing in 14. With O₂ or O₃ as the only co-reactant, all 12 processes of Co, Cu, Ni and W really gave oxides, but it gave the metal in 7. It was off by a mean 122 K (23% of the absolute temperature; +89 K with its sign) in 11 lowest reported temperatures of growth, most of all on the nitrides, against 79 K for guessing their median. In 11 temperatures of decomposition, many only bounds and none on Cu or Ni, it was off by 264 K (51%; +264 K), or 135 K (26%; +84 K) with graphite, against 66 K. Those figures count as 650 °C the 2 that didn't grow below that, and the 7 that didn't decompose (1 with graphite)."], "members": [{"member": "C49-TiSi₂(021)", "rev-vdW-DF2": 0.0, "r²SCAN+rVV10": 0.0, "optB88-vdW": 0.0, "RPBE": 0.0}, {"member": "C54-TiSi₂(111)", "note": "Near or below the simulated amounts of Si*, DFT's layers rebuild the face or react, so their saturation is unsure, and a real face may go on reacting.", "rev-vdW-DF2": 0.0, "r²SCAN+rVV10": 0.0, "optB88-vdW": 0.0, "RPBE": 0.0}, {"member": "C54-TiSi₂(131)", "note": "Its outcome depends on steps whose tops weren't found. Up to 400 °C the film is etched as TiBr3 in only some functionals (325 to 400 °C in RPBE), so that may be their error.", "rev-vdW-DF2": 0.0, "r²SCAN+rVV10": 0.0, "optB88-vdW": 0.0, "RPBE": 0.0}, {"member": "TiSi(210)", "note": "In rev-vdW-DF2 at 325 °C a dose converts or removes nearly all of the main solid in the one layer within reach, so with a deeper reach it might go on.", "rev-vdW-DF2": 0.0, "r²SCAN+rVV10": 0.0, "optB88-vdW": 0.0, "RPBE": 0.0}], "agreement": {"margin": 25.0, "all methods but RPBE": {"on_each_member's_sign": {"agree": 0, "disagree": 0, "too_close_to_tell": 4}, "on_each_pair's_order": {"agree": 0, "disagree": 0, "too_close_to_tell": 6}}, "all methods": {"on_each_member's_sign": {"agree": 0, "disagree": 0, "too_close_to_tell": 4}, "on_each_pair's_order": {"agree": 0, "disagree": 0, "too_close_to_tell": 6}}, "r²SCAN+rVV10 against rev-vdW-DF2": {"on_each_member's_sign": {"agree": 0, "disagree": 0, "too_close_to_tell": 4}, "on_each_pair's_order": {"agree": 0, "disagree": 0, "too_close_to_tell": 6}, "mean_difference": 0.0, "mean_absolute_difference_as_percent_of_the_mean_size": null, "mean_absolute_difference_in_changes_between_members_as_percent_of_their_mean_size": null}, "optB88-vdW against rev-vdW-DF2": {"on_each_member's_sign": {"agree": 0, "disagree": 0, "too_close_to_tell": 4}, "on_each_pair's_order": {"agree": 0, "disagree": 0, "too_close_to_tell": 6}, "mean_difference": 0.0, "mean_absolute_difference_as_percent_of_the_mean_size": null, "mean_absolute_difference_in_changes_between_members_as_percent_of_their_mean_size": null}, "RPBE against rev-vdW-DF2": {"on_each_member's_sign": {"agree": 0, "disagree": 0, "too_close_to_tell": 4}, "on_each_pair's_order": {"agree": 0, "disagree": 0, "too_close_to_tell": 6}, "mean_difference": 0.0, "mean_absolute_difference_as_percent_of_the_mean_size": null, "mean_absolute_difference_in_changes_between_members_as_percent_of_their_mean_size": null}}}]}